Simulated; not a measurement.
{"film": "amorphous In–Ga oxide (In:Ga = 2:1)", "defect": "one H in an oxygen vacancy", "series": "Single H atoms in oxygen vacancies in amorphous In–Ga oxide (In:Ga = 2:1), from site to site", "method": "Plane-wave PAW DFT in our DFT code, at the one k-point (¼, ¼, ¼) and at the film's own fixed lattice. r²SCAN found the structures, with the middle of a smooth cutoff at 330 eV in the searches and then at 540 eV. HSE06, DD-PBE0 and HISS are single points at those structures, at 510 eV. DD-PBE0 has 1/ε∞ = 0.259 of exact exchange, by the film's calculated ε∞, and HISS is a double range-separated hybrid. An even number of electrons was relaxed without spin, and then tested for a lower magnetic state in r²SCAN, but in the hybrids only at saddles with a narrow gap. \"HSE06, relaxed\" is no single point, but has each structure converged again in HSE06. At each charge DFT relaxed starting structures about the site, and for a full shell that stayed there a learned potential proposed more. The lowest form at the site was taken, which needn't be the lowest in the cell. Where hops were searched, it then settled, step by step, into any lower minimum that it reaches with its electrons kept, either over less than 0.2 eV or, if that minimum is no hop away, by a way no higher than its lowest hop. Values are for the settled form unless they say otherwise. Only forms with the H on metal were searched, and a hydroxyl beside trapped electrons may lie lower. Further electrons count as the defect's if a metal within 4.2 Å of the H has a good share of them, so their trap may be a new bond beside it. Some starts at −1 moved metals or an O by 1 to 3 Å to make room for one, and how fast such a form arises is unknown. The learned potential followed up only the first round of those starts, and only where that gave a new or lower form. A hop moves an O or H by over 1.5 Å to another site, or changes what an H is bonded to. It keeps any trapped electrons at every minimum and saddle on its way, and in r²SCAN has a barrier back of at least 0.15 eV. Its barrier is r²SCAN's highest saddle over the start, with no zero-point energy or correction for images. Where it has several, those within 0.1 eV of that one were tested too, and some lower ones, as where its prefactor is large. Its rate adds the waiting time over any of them that lengthens the wait by a quarter or more in some method. An untested one may still be the slowest. A rate is along that one way, and counts no time in any minimum but the start. A hop's end may fall further. A single hop may be undone, so these aren't the activation energies of diffusion. Climbing-image nudged elastic bands (NEBs) ran towards the likeliest neighbouring minima. A saddle was sought at each hump, and any that converged was relaxed down both sides, until saddles, or NEBs with no hump, joined the two ends, or a few rounds had run. The lowest hops found are given, with each sort of end in turn. Rates are from harmonic transition-state theory with quantum modes and no thermal expansion, times Skodje and Truhlar's tunnelling factor for a parabolic barrier. A prefactor is one saddle's rate divided by exp(−barrier/kT), so it includes the zero-point energy, which the barrier leaves out. Every method's rate has r²SCAN's prefactor, in which any other mode within 15 cm⁻¹ of zero counts as 15. The modes are the whole cell's, at the lower cutoff. Structures and charges are r²SCAN's. In, Ga and Zn count as bonded to O within 2.65, 2.35 and 2.5 Å, and to H within 2.45, 2.2 and 2.25. A bond to O is broken or made if it passes that by 0.15 Å on both sides. Coordinates are in Å from the O, the vacant site, the H or the middle of two H.", "film's_making": "The film is modelled by 8 cubic, periodic and stoichiometric cells of 180 atoms, with no surface and no hydrogen of their own. A learned potential cooled each from a melt, at 10 K/ps from 1,900 to 700 K, at no pressure. r²SCAN relaxed the cells to zero pressure, though a cube keeps a shear stress of about 1 GPa, and aged them: it put a vacancy (neutral, and +2) or a proton at each O, or a hydride beside each metal atom, relaxed, undid that and relaxed again, and kept any form that was over 0.04 eV lower with no O–O or metal–metal bond. A wider search can still find lower ones. A sputtered or ALD film isn't made so, and its structure may differ.", "known_errors": "At 34 sites r²SCAN's search was repeated with twice the effort and another seed. Of their 50 lowest barriers, 37 stayed within 0.05 eV. The rest moved by a median of 24%, and three several-fold, mostly as the defect began in another form. At the full cutoff and with opposite finite differences, 12 hops' r²SCAN prefactors moved by 0.08 of a decade (root mean square; 20%), but the harmonic approximation itself wasn't tested. Converged again in cells eight times as large, in r²SCAN at the lower cutoff, 61 barriers moved by 0.10 eV (root mean square; 12% of their mean), and most where the defect rearranges the film widely. Nine more had saddles whose filled level lay over r²SCAN's conduction edge or within 0.3 eV of it, and at least four of those ionised. Even with their electrons kept at the defect, the nine fell by 25% on average (17% in HSE06 at those structures), and two by over 75%. At the same structures, 31 r²SCAN barriers differed in VASP by 0.05 eV (root mean square; 6%). Against the RPA at the same structures, 36 barriers of defects with H were on average 12% lower in r²SCAN, and 7 to 8% in HSE06 and DD-PBE0, while HISS's scattered by 12%. For 24 of bare vacancies, the root mean square difference was 5% in HSE06 and DD-PBE0, 10% in r²SCAN and 14% in HISS.", "lab_check": "We found no measured barrier or rate that is known to be this defect's, so these values are unchecked. Models of films' anneals and transistors' drift that were built on like calculations have missed their tests against measurements.", "cell": {"atoms": "In48 Ga24 O108", "side_Å": 13.15, "film's_density_g/cm³": 6.44}, "site": "cell 2, site 101 (In2Ga), an O that was chosen at random, apart from its cell's others", "charges": [{"charge": "+1", "start": {"vacant_O_site_in_the_perfect_film": {"its_metals_(and_how_many_O_each_has)": "Ga at 1.83 Å (4 O), In at 2.03 Å (5 O), In at 2.11 Å (6 O)", "Bader_charge_e": -1.29, "electron's_potential_energy_over_the_mean_at_O_eV": 0.32}, "hydrogen_is": "H on metal", "hydrogen": [{"nearest_O_Å": 2.639, "its_metals": "In at 1.83 Å (4 O), In at 1.98 Å (5 O)", "Bader_charge_e": -0.47}]}, "search": "36 relaxations at neighbouring places, 20 NEBs and 24 saddles", "ionising": "It can give electrons to the conduction band, as it becomes a hydroxyl. In r²SCAN the lowest such way found has its top 1.11 eV over the start. That is only an upper bound, and has no rate, since the band lies well over its true edge at this k-point. That way is lower than any hop that was found at this charge, so in r²SCAN it would probably ionise first.", "hops": [{"hop": "from H on metal to a hydroxyl", "saddles_on_the_way": 1, "H_moves_Å": [2.19], "film's_change": {"furthest_move": "In by 0.72 Å", "move_over_0.5_Å": "1 In and 1 O", "bonds_broken": "1 In–O and 1 Ga–O"}, "saddle": {"its_unstable_mode_moves_most": "H", "hydrogen": [{"nearest_O_Å": 1.477, "its_metals": "In at 2.16 Å (4 O), In at 2.22 Å (5 O)", "Bader_charge_e": -0.04}], "atoms_within_3.5_Å_of_the_moving_H_xyz": "H 0.00 0.00 0.00; O 1.14 0.94 -0.13; In -0.10 -2.11 -0.46; In -2.00 0.15 0.95; O 1.51 -1.72 0.87; Ga 1.05 1.22 -1.99; O -1.03 2.20 0.99; O 0.96 -0.50 -2.70; Ga 0.92 2.74 0.64; In 3.06 -0.38 0.46; O -3.01 0.74 -0.79; O -1.40 0.05 2.91; Ga -2.69 -0.73 -1.85; O -1.41 -2.10 -2.18; O -0.32 2.31 -2.43", "imaginary_wavenumber_cm⁻¹": 1303}, "end": {"hydrogen_is": "a hydroxyl", "hydrogen": [{"nearest_O_Å": 0.975, "next_O_Å": 2.23, "between_those_O_Å": 2.81, "nearest_O's_metals": "Ga at 1.95 Å (4 O), Ga at 2.05 Å (5 O), In at 2.44 Å (6 O)", "Bader_charge_e": 0.58}], "trapped_electrons": {"of_the_highest_filled_level": "In with 4 O has 17% (and gains 0.58 e), In with 4 O has 16% (and gains 0.61 e)", "closest_of_those_metals": "In–In at 2.92 Å, against 3.89 in the perfect film"}}, "end_over_the_start_eV": {"r²SCAN": 0.13, "HSE06": 0.06, "DD-PBE0": 0.07, "HISS": 0.19, "HSE06, relaxed": 0.11}, "barrier_eV": {"r²SCAN": 1.21, "HSE06": 1.34, "DD-PBE0": 1.36, "HISS": 1.64, "HSE06, relaxed": 1.39}, "barrier's_range_across_methods": {"eV": 0.43, "percent_of_their_mean": 31}, "zero-point_change_eV": -0.1, "rates": {"100 °C": {"prefactor_THz": 850.0, "log10_of_the_rate_per_second": {"r²SCAN": -1.4, "HSE06": -3.2, "DD-PBE0": -3.5, "HISS": -7.2, "HSE06, relaxed": -3.9}, "range_in_decades": 5.8, "H's_rate_over_D's": 4.1}, "250 °C": {"prefactor_THz": 230.0, "log10_of_the_rate_per_second": {"r²SCAN": 2.7, "HSE06": 1.4, "DD-PBE0": 1.2, "HISS": -1.4, "HSE06, relaxed": 1.0}, "range_in_decades": 4.1, "H's_rate_over_D's": 2.2}, "400 °C": {"prefactor_THz": 140.0, "log10_of_the_rate_per_second": {"r²SCAN": 5.1, "HSE06": 4.1, "DD-PBE0": 3.9, "HISS": 1.9, "HSE06, relaxed": 3.7}, "range_in_decades": 3.2, "H's_rate_over_D's": 1.8}}}, {"hop": "from H on metal to a hydroxyl", "saddles_on_the_way": 2, "H_moves_Å": [2.9], "film's_change": {"furthest_move": "O by 0.70 Å", "move_over_0.5_Å": "3 O", "bonds_broken": "4 In–O and 1 Ga–O", "bonds_made": "1 Ga–O"}, "saddle": {"its_unstable_mode_moves_most": "H", "hydrogen": [{"nearest_O_Å": 1.455, "its_metals": "Ga at 1.86 Å (3 O), In at 2.33 Å (5 O), In at 2.35 Å (4 O)", "Bader_charge_e": -0.07}], "atoms_within_3.5_Å_of_the_moving_H_xyz": "H 0.00 0.00 0.00; O -1.19 0.27 0.79; Ga -0.12 0.71 -1.71; In -0.08 2.05 1.11; In 2.17 -0.69 -0.57; O -0.68 2.31 -0.85; O -1.39 -0.52 -2.24; O -1.20 -2.37 0.51; Ga -1.42 -1.18 2.01; O 1.54 -2.63 0.09; O 1.35 -1.18 -2.54; O 1.03 1.39 2.69; O 0.13 -1.55 2.99", "imaginary_wavenumber_cm⁻¹": 1322}, "end": {"hydrogen_is": "a hydroxyl", "hydrogen": [{"nearest_O_Å": 0.99, "next_O_Å": 1.79, "between_those_O_Å": 2.77, "nearest_O's_metals": "Ga at 1.98 Å (5 O), In at 2.19 Å (5 O), In at 2.22 Å (6 O)", "Bader_charge_e": 0.62}], "trapped_electrons": {"of_the_highest_filled_level": "In with 4 O has 23% (and gains 0.71 e), Ga with 4 O has 14% (and gains 0.40 e)", "closest_of_those_metals": "In–Ga at 2.68 Å, against 3.32 in the perfect film"}}, "end_over_the_start_eV": {"r²SCAN": -0.23, "HSE06": -0.26, "DD-PBE0": -0.25, "HISS": -0.13, "HSE06, relaxed": -0.22}, "barrier_eV": {"r²SCAN": 1.27, "HSE06": 1.4, "DD-PBE0": 1.42, "HISS": 1.67, "HSE06, relaxed": 1.45}, "barrier's_range_across_methods": {"eV": 0.4, "percent_of_their_mean": 28}, "zero-point_change_eV": -0.09, "rates": {"100 °C": {"prefactor_THz": 940.0, "log10_of_the_rate_per_second": {"r²SCAN": -2.1, "HSE06": -3.9, "DD-PBE0": -4.2, "HISS": -7.6, "HSE06, relaxed": -4.6}, "range_in_decades": 5.4, "H's_rate_over_D's": 3.9}, "250 °C": {"prefactor_THz": 250.0, "log10_of_the_rate_per_second": {"r²SCAN": 2.2, "HSE06": 0.9, "DD-PBE0": 0.7, "HISS": -1.7, "HSE06, relaxed": 0.5}, "range_in_decades": 3.9, "H's_rate_over_D's": 2.1}, "400 °C": {"prefactor_THz": 160.0, "log10_of_the_rate_per_second": {"r²SCAN": 4.7, "HSE06": 3.7, "DD-PBE0": 3.6, "HISS": 1.7, "HSE06, relaxed": 3.4}, "range_in_decades": 3.0, "H's_rate_over_D's": 1.8}}}, {"hop": "H moves among the metals", "saddles_on_the_way": 1, "H_moves_Å": [3.7], "film's_change": {"furthest_move": "O by 0.76 Å", "move_over_0.5_Å": "5 O and 2 In", "bonds_broken": "2 In–O and 2 Ga–O", "bonds_made": "4 In–O"}, "saddle": {"its_unstable_mode_moves_most": "H", "hydrogen": [{"nearest_O_Å": 2.203, "its_metals": "In at 1.80 Å (5 O)", "Bader_charge_e": -0.35}], "atoms_within_3.5_Å_of_the_moving_H_xyz": "H 0.00 0.00 0.00; In -0.78 -0.40 1.57; O 1.46 -0.45 -1.59; O -1.73 1.39 0.80; O 0.63 -2.23 0.67; Ga 2.19 -1.47 -0.19; O 0.75 1.76 2.19; O -2.20 -1.87 0.73; In 0.01 -1.18 -2.77; In -2.50 1.69 -1.05; In -0.56 3.15 0.89; O 2.86 -0.95 1.56; O 0.39 -1.26 3.24", "imaginary_wavenumber_cm⁻¹": 298}, "end": {"hydrogen_is": "H on metal", "hydrogen": [{"nearest_O_Å": 2.324, "its_metals": "In at 1.79 Å (5 O)", "Bader_charge_e": -0.38}]}, "end_over_the_start_eV": {"r²SCAN": 2.09, "HSE06": 2.07, "DD-PBE0": 2.08, "HISS": 2.17, "HSE06, relaxed": 2.11}, "barrier_eV": {"r²SCAN": 2.32, "HSE06": 2.39, "DD-PBE0": 2.4, "HISS": 2.53, "HSE06, relaxed": 2.43}, "barrier's_range_across_methods": {"eV": 0.21, "percent_of_their_mean": 9}, "zero-point_change_eV": -0.03, "rates": {"100 °C": {"prefactor_THz": 34.0, "log10_of_the_rate_per_second": {"r²SCAN": -17.8, "HSE06": -18.7, "DD-PBE0": -18.8, "HISS": -20.6, "HSE06, relaxed": -19.4}, "range_in_decades": 2.8, "H's_rate_over_D's": 1.5}, "250 °C": {"prefactor_THz": 31.0, "log10_of_the_rate_per_second": {"r²SCAN": -8.9, "HSE06": -9.5, "DD-PBE0": -9.6, "HISS": -10.8, "HSE06, relaxed": -10.0}, "range_in_decades": 2.0, "H's_rate_over_D's": 1.4}, "400 °C": {"prefactor_THz": 30.0, "log10_of_the_rate_per_second": {"r²SCAN": -3.9, "HSE06": -4.4, "DD-PBE0": -4.5, "HISS": -5.4, "HSE06, relaxed": -4.7}, "range_in_decades": 1.5, "H's_rate_over_D's": 1.4}}}]}], "note_on_the_runs": "A run of rough relaxations has up to four, with the time of all and the steps of the longest.", "run_times": ["rough r²SCAN relaxations of a search, in our DFT code, 9 runs (180 atoms): 529 to 1,663 s each on 4 vCPUs (AMD EPYC, Intel Xeon).", "rough r²SCAN bands, with their saddles and descents, in our DFT code, 20 runs (180 atoms): 188 to 3,551 s each on 8 vCPUs (AMD EPYC, Intel Xeon).", "r²SCAN saddle search and single point, in our DFT code, 4 runs (180 atoms): 351 to 792 s each on 8 vCPUs (AMD EPYC, Intel Xeon).", "single points in HSE06, DD-PBE0, HISS, with the search for lower states, in our DFT code, 5 runs (180 atoms): 45 to 62 s each on one H100.", "HSE06 saddle search and single point, in our DFT code, 3 runs (180 atoms): 33 to 43 s each on one H100.", "r²SCAN relaxation and single point, in our DFT code, 3 runs (180 atoms): 197 to 411 s each on 8 vCPUs (AMD EPYC, Intel Xeon).", "HSE06 relaxation and single point, in our DFT code, 3 runs (180 atoms): 23 to 26 s each on one H100.", "the whole cell's rough r²SCAN force constants, by finite differences, in our DFT code, 4 runs (180 atoms): 208 to 286 s each on one H100.", "single points in HSE06, DD-PBE0, HISS, with the search for lower states, in our DFT code (180 atoms): 8,206 s on 16 vCPUs (Intel Xeon)."]}